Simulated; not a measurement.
{"material": "amorphous Ge₁₂Sb₁₂Se₇₆", "family": "chalcogenide glasses", "design": {"Ge": 12, "As": 0, "Sb": 12, "Si": 0, "Ga": 0, "chalcogens": {"Se": 100}}, "nominal_atomic_percent": {"Ge": 12, "Sb": 12, "Se": 76.0}, "method": "One small cell of this glass. Two learned potentials were used, both NEPs fitted to r²SCAN-D3. The second is the first, fitted further with 1,739 structures of Sb with S, Se or Te. The second quenched this cell from the melt, at the density of its own larger glasses. The first's quench, which is also among the runs, only gave the glass's own record its density. r²SCAN-D3 in the DFT code relaxed the atoms without spin, with the volume held, and HSE06 was run on the result. A gap lies between a cell's highest filled and lowest empty levels at Γ. The gap without tail states leaves about four orbitals per hundred atoms out of each band. The formation energy is from the elements' crystals, with no correction. The quench is many orders of magnitude faster than any real melt's, and the glass has no hydrogen or pores, so a deposited film may be denser or lighter. This composition may crystallise or unmix when it is really melted. The potentials' structures are approximate, which can leave the gaps a little too narrow, and the second's haven't been compared with measurements.", "check_against_measurements": "None of these values has been checked against measurements.", "atoms_in_the_cell": {"Ge": 10, "Sb": 10, "Se": 63}, "shows_crystalline_order": false, "formation_energy_ev_per_atom": -0.099, "r2scan_gap_ev": null, "r2scan_gap_without_tail_states_ev": 1.682, "hse06_gap_ev": null, "hse06_gap_without_tail_states_ev": 2.18, "relaxation": {"converged": true, "largest_force_left_ev_per_angstrom": 0.028}, "structure_from_the_learned_potential": {"cubic_cell_side_angstrom": 13.933, "positions_angstrom": {"Ge": [[2.771, 7.078, 6.379], [6.998, 0.312, 6.599], [10.246, 13.273, 10.993], [2.408, 6.87, 0.409], [3.631, 10.27, 5.458], [7.84, 8.001, 12.475], [13.457, 0.378, 5.06], [5.441, 12.035, 8.094], [12.41, 11.245, 3.67], [10.034, 9.346, 4.37]], "Sb": [[9.598, 9.853, 0.636], [1.572, 5.947, 10.983], [13.121, 2.873, 9.991], [6.205, 1.667, 1.689], [11.219, 11.356, 7.981], [8.073, 2.98, 4.884], [8.079, 4.972, 0.9], [9.832, 1.525, 0.379], [2.535, 1.276, 7.117], [13.162, 6.547, 7.559]], "Se": [[0.442, 2.627, 12.275], [4.598, 6.81, 4.899], [9.117, 8.31, 6.3], [7.568, 8.002, 10.108], [5.825, 11.95, 2.838], [12.736, 11.84, 1.371], [5.585, 8.912, 5.483], [9.156, 1.239, 6.557], [3.759, 7.481, 8.504], [3.555, 11.615, 3.478], [5.805, 1.631, 5.035], [1.638, 8.97, 5.55], [12.903, 11.024, 9.942], [2.555, 4.692, 3.209], [11.149, 5.358, 3.622], [7.749, 4.381, 10.2], [3.687, 2.548, 10.537], [9.724, 1.367, 9.85], [11.57, 3.7, 5.262], [5.878, 0.351, 8.703], [6.956, 11.869, 6.265], [8.539, 8.631, 2.683], [4.494, 12.182, 11.475], [2.408, 3.391, 8.728], [11.29, 4.699, 7.368], [6.337, 4.392, 2.718], [6.398, 6.377, 13.411], [7.344, 10.157, 13.311], [11.402, 4.321, 0.055], [2.427, 11.119, 11.788], [0.556, 0.076, 8.32], [2.397, 3.405, 1.285], [7.416, 4.98, 6.558], [8.485, 0.796, 2.54], [1.232, 2.008, 4.988], [10.821, 8.752, 7.862], [10.861, 2.765, 11.363], [1.232, 5.256, 6.442], [5.661, 10.68, 10.055], [9.068, 6.223, 9.717], [7.56, 2.683, 13.452], [2.161, 1.159, 11.644], [3.519, 4.832, 13.712], [6.333, 4.013, 8.336], [10.216, 11.736, 4.494], [5.525, 13.034, 0.805], [3.214, 11.656, 7.365], [3.967, 8.661, 0.144], [10.082, 7.704, 13.15], [9.194, 13.204, 13.107], [1.762, 8.141, 9.538], [13.054, 5.546, 10.104], [12.31, 8.874, 3.924], [2.446, 10.457, 0.103], [12.62, 12.971, 11.233], [1.523, 6.717, 2.61], [12.416, 0.563, 7.224], [9.232, 11.646, 9.626], [0.339, 12.088, 4.878], [12.609, 4.461, 2.004], [11.869, 0.938, 3.373], [13.198, 0.197, 1.604], [0.513, 7.176, 12.995]]}}, "structure_relaxed_by_dft": {"cubic_cell_side_angstrom": 13.933, "positions_angstrom": {"Ge": [[2.566, 7.39, 6.83], [7.233, 0.371, 6.519], [9.898, 13.219, 10.763], [2.131, 6.393, 0.559], [3.49, 10.609, 5.881], [7.551, 7.81, 12.45], [13.621, 0.726, 4.904], [5.652, 12.25, 8.385], [12.082, 11.464, 3.419], [10.03, 9.234, 4.27]], "Sb": [[9.072, 9.685, 0.857], [1.175, 5.732, 11.181], [12.845, 2.18, 10.501], [6.164, 1.386, 1.8], [11.359, 12.044, 7.663], [8.393, 3.042, 4.394], [8.299, 4.623, 0.386], [9.621, 0.82, 0.274], [3.054, 1.128, 6.806], [12.96, 6.359, 7.917]], "Se": [[0.461, 2.609, 12.527], [4.506, 7.019, 5.534], [9.942, 8.43, 6.507], [7.342, 8.135, 10.089], [5.486, 11.771, 3.008], [12.043, 12.411, 1.213], [5.433, 9.208, 5.775], [9.405, 1.05, 6.459], [3.328, 7.695, 9.055], [3.414, 12.254, 4.169], [6.092, 1.767, 4.905], [1.504, 9.31, 5.924], [13.021, 11.63, 9.73], [3.408, 4.936, 3.366], [10.599, 5.559, 3.708], [8.383, 4.489, 9.51], [3.625, 2.481, 10.387], [9.642, 1.414, 9.714], [12.158, 4.146, 4.949], [6.106, 0.637, 8.617], [6.912, 11.883, 6.405], [8.334, 8.272, 2.959], [4.383, 12.322, 11.54], [2.643, 3.249, 8.388], [11.425, 4.352, 7.134], [6.909, 4.459, 2.555], [6.409, 5.797, 12.886], [6.73, 9.672, 13.703], [11.292, 3.437, 0.68], [2.605, 10.807, 11.81], [1.04, 13.705, 7.774], [2.842, 3.148, 1.927], [7.714, 5.171, 5.849], [8.394, 0.277, 2.502], [1.746, 1.916, 4.706], [11.915, 9.497, 7.166], [10.55, 2.555, 11.647], [1.084, 5.555, 6.547], [6.168, 11.203, 10.485], [9.128, 6.712, 9.574], [7.479, 2.202, 13.361], [2.077, 1.168, 11.517], [3.344, 4.383, 13.907], [6.752, 4.442, 7.824], [9.916, 11.624, 4.405], [5.102, 12.935, 1.05], [3.368, 11.628, 8.047], [3.855, 7.957, 0.003], [9.821, 7.822, 13.129], [8.704, 12.753, 12.73], [1.186, 8.051, 9.937], [12.754, 5.116, 10.259], [12.175, 9.091, 3.219], [2.74, 10.033, 0.083], [12.336, 13.251, 11.27], [1.537, 6.258, 2.856], [13.138, 1.168, 7.216], [9.397, 11.474, 9.3], [13.812, 12.228, 4.846], [11.723, 5.52, 1.687], [12.398, 1.666, 3.048], [13.533, 0.247, 1.546], [0.087, 6.66, 13.324]]}}, "notes_on_the_results": {"why_null": "Values of r2scan_gap_ev and hse06_gap_ev that aren't known to be sound are left out."}, "run_times": ["the first learned potential's quench at 0.5 K/ps in LAMMPS, 4 melts to a run, 4 runs (400 atoms): 5,148 to 5,183 s each on 4 vCPUs (AMD EPYC).", "the second learned potential's quench at 0.5 K/ps in LAMMPS, 16 melts to a run: 5,697 s on 16 vCPUs (AMD EPYC).", "the second learned potential's quench of small cells in LAMMPS, 6 cells to a run: 93 s on 8 vCPUs (Intel Xeon).", "r²SCAN-D3 relaxation of the atoms in the DFT code, 6 cells to a run: 1,415 s on 16 vCPUs (Intel Xeon).", "HSE06 single point, 6 cells to a run: 190 s on 16 vCPUs (Intel Xeon).", "r²SCAN-D3 single point, 6 cells to a run: 104 s on 16 vCPUs (AMD EPYC)."]}